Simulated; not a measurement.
{"formula": "La3Ir2Ge7", "space_group": "Cmmm", "property": "plasma frequency and Fermi velocity", "method": {"name": "r²SCAN", "program": "The DFT code and BoltzTraP2 26.3.1", "known_error": "In our tests on 28 metals, its plasma frequencies missed the measured ones by 13% in the median and were mostly too high, most of all in the magnets Fe and FeSn, at 1.7 and 2.6 times the measured."}, "notes": ["BoltzTraP2 interpolated the bands from 2645 irreducible k-points. The sums over the Fermi surface are at 300 K, without spin–orbit coupling. The plasma frequency is Drude's, unscreened. All electrons are taken to have one mean free path λ, which isn't calculated. Correlations that make electrons heavier are left out."], "values": {"plasma_frequency_eV": 3.48, "rms_fermi_velocity_1e5_m_per_s": 4.5, "resistivity_times_mean_free_path_1e-16_ohm_m2": 19.8, "lowest_plasma_frequency_eV": 2.25, "highest_plasma_frequency_eV": 4.0, "resistivity_times_mean_free_path_along_best_axis_1e-16_ohm_m2": 15.1, "resistivity_times_mean_free_path_along_worst_axis_1e-16_ohm_m2": 40.7}, "structure": {"cell": {"a": 4.391, "b": 26.215, "c": 4.415}, "sites": [["La", "2a", 0, 0, 0], ["La", "4j", 0, 0.3171, 0.5], ["Ir", "4i", 0, 0.1289, 0], ["Ge", "2c", 0.5, 0, 0.5], ["Ge", "4i", 0, 0.2221, 0], ["Ge", "4i", 0, 0.4141, 0], ["Ge", "4j", 0, 0.086, 0.5]], "relaxed_in": "r²SCAN", "starting_structure": "a guess, made by putting other elements into a known structure and scaling its cell"}, "ground_state": {"method": "r²SCAN", "program": "dft", "energy_above_hull_meV_per_atom": 70, "magnetic_order": "none"}, "notes_on_the_results": {"notes": ["The plasma frequency is 4.00 eV along a, 3.91 along c and 2.25 along b, with a root mean square of 3.48. On their own k-mesh, these sums have 0.49 states per eV and atom at the Fermi level.", "The resistivity times λ is 15.1 × 10⁻¹⁶ Ω m² along a, 16.5 along c and 40.7 along b, with a harmonic mean of 19.8."]}, "run_times": {"this_property": ["r²SCAN single point with band energies, 10 runs (12 atoms, 243 k-points): from 10 s (bands at 85 k-points) to 56 s (bands at 1,322 k-points) on 16 vCPUs, summing to 5.5 min.", "BoltzTraP2, band interpolation and Boltzmann transport, 5 runs (12 atoms): from 3 s (6 bands, 85 irreducible k-points) to 44 s (7 bands, 2,645 irreducible k-points) on 4 vCPUs (AMD EPYC), summing to 62 s.", "Together these used 92 vCPU-minutes."]}}